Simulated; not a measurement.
{"property": "cleavage with guests", "host": "Ru", "host_structure": "hcp", "plane": "(0 0 0 1)", "guest": "Hf on Ru sites", "coverage": "3.95 per nm², which is 1 in 4 of the plane's own cells", "series": ["The cleavage of hcp Ru on (0 0 0 1), with guests on Ru sites, 1 in 4 cells", "The cleavage of hcp Ru on (0 0 0 1), with Hf on Ru sites"], "definition": "The guests lie in an ordered sheet at the cut. The work of separation is the energy to part the crystal at a cut, per unit area, and so is the sum of the two new faces' energies. The rigid one moves the two sides apart with no atom relaxed, and the traction is its slope with the opening. The relaxed work's change for each guest is the guest's energy on the new face less that in the crystal, which is the segregation energy in Rice and Wang's theory of embrittlement. A negative one weakens the crystal. The number of guests is fixed, as in a fast fracture, and every cell is neutral. The relaxed work takes them from their lowest form in the crystal to their lowest on a face, and the rigid one parts the crystal as it has relaxed around them. The rigid values are those of one cut. The cut one layer further along, or one that leaves the guests on the other half, can be weaker. Other defects of the same atoms in the crystal, such as an interstitial guest beside a vacancy, weren't searched, and may be lower. The z axis is the plane's normal, so a slab's upper face is (0 0 0 1).", "method": "r²SCAN in VASP 6.6.1 (a patched build), on 32 sites that are 17.0 Å thick, in a cell of 5.41 × 5.41 Å at 60°, with about 12.5 Å of vacuum once they're apart. The learned potential PET-MAD ranked the plane's cuts, of which r²SCAN's lowest was taken, and searched the clean faces for a reconstruction in this cell. It then relaxed the guest from the faces' outermost Ru sites, and from each sort of Ru site in the crystal, in 22 relaxations. r²SCAN relaxed the lowest forms, and every value and structure here is DFT's. In the crystal the plane's lattice and the cell's lean were held, and its height relaxed on the coarser mesh, so the traction at no opening isn't quite zero. Moments were tried with the guest in the crystal and on a face. In the guest's relaxations, the host's own atoms were given moments only on a face whose clean form has some. Proposed forms in which a layer peels off, or a whole dense plane of a clean face slides onto other sites, were left out, since in a metastable crystal they begin another phase. The slab's middle, with 8 of its atoms, was held as in the crystal. The rest was relaxed on 25 k-points, and the energy is on 75 k-points, with Methfessel–Paxton smearing of 0.16 eV and, where its faces differ, a dipole correction. A relaxation had that only if the slab has a gap and its two vacuum levels differ by over 1 eV. The closed cell has the same points in the plane, and its cut was opened by lengthening its third vector, with fewer points along that as it opens, which can move the curve's tail by up to 3% of the work. All values are from plane waves to 600 eV and the PAW datasets Ru_sv_GW and Hf_sv_GW. Stresses were corrected for the basis's Pulay stress. Moments, parallel on each face, were tried on any d elements among the atoms that lose bonds. A magnetic state is given if it's over 4 meV lower, so where moments are just setting in, a traction can be too high by a few per cent of the peak. PBEsol, RPBE and r²SCAN+rVV10 repeated the key energies, and the traction at r²SCAN's peak, as single points on its structures, strained to their own lattices, but for r²SCAN+rVV10, which is on r²SCAN's. The other functionals had the starting moments of r²SCAN's magnetic states, and tried no others. Bader's charges are from critic2. Neighbours are listed out to 3.22 Å, or to 1.22 times the nearest one's distance if that is more, and gaps are those on the k-mesh. There is no spin–orbit coupling, zero-point motion or temperature.", "known_errors": "On the cases calculated so far, the main method missed its check against published measurements, most of them taken from abstracts or at second hand: against solutes' measured enthalpies of segregation to elements' surfaces, the sign was right in 63 of 69. The size was off by 85% (0.33 eV) at the median of 30, and typically 1.7 times the measured one, and the order was right in 87% of the pairs whose measurements differ by over 30%. In a few tests, a finer k-mesh, a thicker slab or single points in a second code, our DFT code, moved a guest's change in the relaxed work by about 0.01 eV, or under 1% of its cell's work. A harder search of 9 random cases moved none by over 0.01 eV. Those forms are included, but a face, or a guest on a site, may have a lower one too. The changes in the rigid work and the traction depend far more on the guest's form, and on how it lies to the cut: with N in AlN, two equally low forms give the first as 0.0 and −1.0 eV. ", "change_in_the_relaxed_work_eV_per_guest": {"r2SCAN": -0.68, "PBEsol": -0.84, "RPBE": -0.65, "r2SCAN+rVV10": -0.71}, "agreement_on_that_change": "The methods agree on the sign. They span 0.19 eV, or 26% of their mean size.", "change_in_the_relaxed_work_percent": {"r2SCAN": -7.5, "PBEsol": -8.7, "RPBE": -8.2, "r2SCAN+rVV10": -6.9}, "change_in_the_rigid_work_eV_per_guest": {"r2SCAN": -0.51, "PBEsol": -0.61, "RPBE": -0.47, "r2SCAN+rVV10": -0.56}, "change_in_the_peak_traction_percent": {"r2SCAN": -7.7, "PBEsol": -8.4, "RPBE": -8.5, "r2SCAN+rVV10": -7.5}, "agreement_on_the_traction's_change": "The methods agree on the sign. They span 1 percentage points, or 12% of their mean size.", "relaxed_work_of_separation_J_per_m2": {"with_guests": {"r2SCAN": 5.31, "PBEsol": 5.59, "RPBE": 4.47, "r2SCAN+rVV10": 6.08}, "clean": {"r2SCAN": 5.74, "PBEsol": 6.12, "RPBE": 4.87, "r2SCAN+rVV10": 6.53}}, "peak_traction_GPa": {"with_guests": {"r2SCAN": 36.6, "PBEsol": 38.6, "RPBE": 31.9, "r2SCAN+rVV10": 38.8}, "clean": {"r2SCAN": 39.6, "PBEsol": 42.1, "RPBE": 34.9, "r2SCAN+rVV10": 42.0}}, "cut": {"bonds_broken_in_the_cell": "12 Ru–Ru of 2.64 Å", "outermost_atoms": "4 Ru on both faces", "gap_between_its_atomic_planes_ang": 2.13}, "perfect_crystal_r2SCAN": {"space_group": "P6_3/mmc (194)", "conventional_cell_to_which_the_indices_refer": {"a_ang": 2.704, "c_ang": 4.26, "gamma": 120.0}, "atoms": [{"element": "Ru", "neighbours_ang": "6 Ru at 2.641, 6 Ru at 2.704", "bader_charge_e": 0.0}]}, "guest_in_the_crystal_r2SCAN": {"distance_from_the_cut's_middle_ang": 1.12, "neighbours_ang": "6 Ru at 2.704, 6 Ru at 2.746", "bader_charge_e": 1.59, "expansion_along_the_normal_on_the_coarser_mesh_ang": 0.11, "that_on_the_finer_mesh_estimated_from_its_remaining_stress_ang": 0.17, "starts_on_the_coarser_mesh": [{"start": "one of the search's", "ended": "as the one given"}], "structure": {"cell_ang": [[5.408, 0.0, 0.0], [2.704, 4.684, 0.0], [0.0, 0.0, 17.154]], "atoms_ang": ["Ru -1.352 -0.809 1.167", "Ru -1.352 0.781 3.233", "Ru -1.352 -0.780 5.381", "Ru -1.352 0.781 7.505", "Ru -1.352 -0.780 9.628", "Ru -1.352 0.781 11.777", "Ru -1.352 -0.809 13.842", "Ru 0.025 1.576 1.167", "Ru -0.019 3.134 3.269", "Ru -0.001 1.561 5.381", "Ru -0.003 3.124 7.505", "Ru -0.001 1.561 9.628", "Ru -0.019 3.134 11.740", "Ru 0.025 1.576 13.842", "Ru -0.008 3.127 16.082", "Ru 1.352 -0.781 1.055", "Ru 1.352 0.759 3.269", "Ru 1.352 -0.781 5.377", "Ru 1.352 0.777 7.505", "Ru 1.352 -0.781 9.632", "Ru 1.352 0.759 11.740", "Ru 1.352 -0.781 13.955", "Ru 1.352 0.771 16.082", "Ru 2.679 1.576 1.167", "Ru 2.723 3.134 3.269", "Ru 2.705 1.561 5.381", "Ru 2.707 3.124 7.505", "Ru 2.705 1.561 9.628", "Ru 2.723 3.134 11.740", "Ru 2.679 1.576 13.842", "Ru 2.712 3.127 16.082", "Hf -1.352 0.781 16.082"]}}, "guest_on_a_face_r2SCAN": {"face": "upper", "height_over_the_host's_outermost_atom_ang": 0.29, "neighbours_ang": "6 Ru at 2.720, 3 Ru at 2.848", "bader_charge_e": 1.48, "work_function_eV": {"upper_face": 4.62, "lower_face": 4.98}, "starts_on_the_coarser_mesh": [{"start": "one of the search's", "ended": "as the one given"}], "structure": {"cell_ang": [[5.408, 0.0, 0.0], [2.704, 4.684, 0.0], [0.0, 0.0, 27.4]], "atoms_ang": ["Ru -1.351 -0.786 6.333", "Ru -1.351 0.781 8.385", "Ru -1.351 -0.781 10.515", "Ru -1.351 0.781 12.641", "Ru -1.351 -0.781 14.771", "Ru -1.351 0.781 16.904", "Ru -1.351 -0.765 19.006", "Ru 0.005 1.564 6.333", "Ru 0.000 3.123 8.373", "Ru 0.001 1.561 10.515", "Ru 0.001 3.122 12.641", "Ru 0.001 1.561 14.771", "Ru -0.012 3.130 16.881", "Ru -0.013 1.553 19.006", "Ru -0.002 3.124 21.105", "Ru 1.353 -0.781 6.344", "Ru 1.353 0.780 8.373", "Ru 1.353 -0.781 10.520", "Ru 1.353 0.781 12.641", "Ru 1.353 -0.781 14.771", "Ru 1.353 0.765 16.881", "Ru 1.353 -0.781 19.070", "Ru 1.353 0.777 21.105", "Ru 2.701 1.564 6.333", "Ru 2.705 3.123 8.373", "Ru 2.704 1.561 10.515", "Ru 2.705 3.122 12.641", "Ru 2.705 1.561 14.771", "Ru 2.718 3.130 16.881", "Ru 2.719 1.553 19.006", "Ru 2.708 3.124 21.105", "Hf -1.351 0.781 21.398"]}}, "clean_slab_r2SCAN": {"work_function_eV": 4.99, "largest_move_from_the_crystal's_sites_ang": 0.09}, "rigid_opening_with_guests_r2SCAN": {"columns": ["opening_ang", "energy_J_per_m2", "traction_GPa"], "rows": ["0 | 0.0 | -0.72", "0.25 | 0.42 | 28.9", "0.45 | 1.079 | 35.8", "0.57 | 1.512 | 36.6", "0.65 | 1.802 | 36.2", "0.9 | 2.664 | 32.5", "1.4 | 4.003 | 21.1", "2.2 | 5.082 | 7.7", "apart | 5.594 | –"]}, "rigid_opening_clean_r2SCAN": {"columns": ["opening_ang", "energy_J_per_m2", "traction_GPa"], "rows": ["0 | 0.0 | 0.15", "0.25 | 0.514 | 33.9", "0.45 | 1.261 | 39.5", "0.5 | 1.456 | 39.6", "0.65 | 2.04 | 38.6", "0.9 | 2.95 | 34.0", "1.4 | 4.334 | 21.6", "2.2 | 5.421 | 7.57", "apart | 5.916 | –"]}, "run_times": ["r²SCAN relaxation of the crystal, in VASP (2 atoms): 491 s on 16 vCPUs (AMD EPYC).", "a search of cuts and their faces on the learned potential PET-MAD (8 atoms): 147 s on 16 vCPUs (AMD EPYC).", "r²SCAN relaxation of a slab, in VASP (8 atoms): 353 s on 16 vCPUs (AMD EPYC).", "r²SCAN trial of moments, in VASP (8 atoms): 485 s on 16 vCPUs (AMD EPYC).", "r²SCAN relaxation of a slab, from a shake, in VASP (8 atoms): 817 s on 16 vCPUs (AMD EPYC).", "a search of faces in a wider cell on the learned potential PET-MAD (32 atoms): 318 s on 16 vCPUs (AMD EPYC).", "r²SCAN relaxation of a slab, in VASP, 2 runs (32 atoms): 569 to 1,868 s each on 32 vCPUs (AMD EPYC).", "r²SCAN trial of moments, in VASP, 3 runs (32 atoms): 1,438 to 3,075 s each on 32 vCPUs (AMD EPYC).", "r²SCAN relaxation of a slab, from a shake, in VASP (32 atoms): 7,187 s on 32 vCPUs (AMD EPYC).", "a search of a guest's sites on the learned potential PET-MAD (32 atoms): 95 s on 16 vCPUs (AMD EPYC).", "r²SCAN single point of the closed cell, in VASP, 3 runs (32 atoms): 388 to 968 s each on 32 vCPUs (AMD EPYC, Intel Xeon).", "r²SCAN single point of a slab, in VASP, 4 runs (32 atoms): 1,122 to 3,099 s each on 32 vCPUs (AMD EPYC, Intel Xeon).", "r²SCAN single point of a partly opened cut, in VASP, 14 runs (32 atoms): 675 to 1,681 s each on 32 vCPUs (AMD EPYC, Intel Xeon).", "PBEsol relaxation of the crystal, in VASP (2 atoms): 73 s on 16 vCPUs (AMD EPYC).", "PBEsol single point of the closed cell, in VASP, 2 runs (32 atoms): 603 to 654 s each on 32 vCPUs (AMD EPYC).", "PBEsol single point of a slab, in VASP, 4 runs (32 atoms): 513 to 1,375 s each on 32 vCPUs (AMD EPYC, Intel Xeon).", "PBEsol single point of a partly opened cut, in VASP, 2 runs (32 atoms): 635 to 852 s each on 32 vCPUs (AMD EPYC).", "RPBE relaxation of the crystal, in VASP (2 atoms): 80 s on 16 vCPUs (AMD EPYC).", "RPBE single point of the closed cell, in VASP, 2 runs (32 atoms): 591 to 662 s each on 32 vCPUs (AMD EPYC).", "RPBE single point of a slab, in VASP, 4 runs (32 atoms): 513 to 1,394 s each on 32 vCPUs (AMD EPYC).", "RPBE single point of a partly opened cut, in VASP, 2 runs (32 atoms): 698 to 788 s each on 32 vCPUs (AMD EPYC).", "r²SCAN+rVV10 single point of the closed cell, in VASP, 2 runs (32 atoms): 766 to 926 s each on 32 vCPUs (AMD EPYC).", "r²SCAN+rVV10 single point of a slab, in VASP, 4 runs (32 atoms): 769 to 3,050 s each on 32 vCPUs (AMD EPYC).", "r²SCAN+rVV10 single point of a partly opened cut, in VASP, 2 runs (32 atoms): 1,291 to 1,624 s each on 32 vCPUs (AMD EPYC, Intel Xeon).", "r²SCAN relaxation of the crystal with its guest, in VASP (32 atoms): 2,473 s on 32 vCPUs (AMD EPYC)."]}